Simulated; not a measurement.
{"formula": "Zr2Mn", "space_group": "P-3m1", "property": "Bader charges", "method": {"name": "r²SCAN, with Bader's analysis of the density", "program": "our DFT code", "known_error": "In our tests on over 100 crystals, our DFT code's and VASP's mean charges of an element differed by 0.01 e in the median, and by about 0.3 e at most, in perchlorates, where our DFT code's match a calculation with all the electrons."}, "notes": ["A Bader charge is not an oxidation state: in a salt it's usually smaller, and in an alloy it also counts how the atoms share the space.", "Our own script averages the atoms' charges, and gives any maximum of the density on a bond between two like atoms of a non-metal or metalloid to those atoms.", "Electrons between the atoms, as in an electride, count as an atom's unless the density has a maximum there.", "The remaining notes are on the crystal's structure and ground state.", "r²SCAN can give a metal moments that are too large, or that the real one lacks, and can choose the wrong order.", "r²SCAN's large moments on Mn made several metals' volumes over 5% too large in our tests."], "caution": "The crystal's structure or ground state is in some doubt; see the notes after the results.", "structure": {"cell": {"a": 4.811, "c": 3.041}, "sites": [["Zr", "2d", "1/3", "2/3", 0.2773], ["Mn", "1a", 0, 0, 0]], "relaxed_in": "r²SCAN", "starting_structure": "a guess, made by putting other elements into a known structure and scaling its cell"}, "values": {"mean_charges_e": {"Zr": 0.47, "Mn": -0.94}, "mean_basin_volumes_Å3": {"Zr": 19.6, "Mn": 21.7}}, "ground_state": {"method": "r²SCAN", "program": "our DFT code", "energy_above_hull_meV_per_atom": 169, "magnetic_order": "antiferromagnetic"}, "notes_on_the_results": {"notes": ["The remaining notes are on the crystal's structure and ground state.", "Another structure of this formula, one built by analogy in space group Fd-3m, lies 115 meV per atom below the crystal.", "Against the structure on which the magnetic orders were first compared, the lowest one's relaxation strains the crystal by up to 1.2% and shifts atoms by up to 0.10 Å."]}, "run_times": {"this_property": ["Our DFT code, r²SCAN single point with Bader charges (6 atoms, 800 k-points, spin-polarised): 40 s on 4 vCPUs (AMD EPYC)."]}}